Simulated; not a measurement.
{"material": "amorphous Si₇₄Sc₂₆ oxynitride with 27% N", "family": "silicate, aluminate and oxynitride glasses", "design": {"Al": 0, "Mg": 0, "Sr": 0, "La": 0, "Y": 0, "Sc": 26, "Ta": 0, "Ti": 0, "nitrogen": 27}, "nominal_atomic_percent": {"Si": 27.95, "Sc": 9.82, "O": 45.43, "N": 16.8}, "method": "One small cell of this glass, which a learned potential quenched from the melt. r²SCAN in the DFT code relaxed the atoms without spin, in a cell whose volume the potential had set, and HSE06 was run on the result. A gap lies between a cell's highest filled and lowest empty levels at Γ, so tail and defect states count. The formation energy is from the elements' crystals and O₂ and N₂ molecules, with no correction. The quench is many orders of magnitude faster than any real melt's, and the glass has no hydrogen or pores, so a deposited film may be denser or lighter. This composition may crystallise, unmix or lose nitrogen when it is really melted.", "check_against_measurements": "None of these values has been checked against measurements.", "atoms_in_the_cell": {"N": 14, "O": 37, "Sc": 8, "Si": 23}, "shows_crystalline_order": false, "formation_energy_ev_per_atom": -2.495, "r2scan_gap_ev": 3.559, "hse06_gap_ev": 4.681, "relaxation": {"converged": true, "steps": 5, "energy_change_ev": -0.121, "largest_force_left_ev_per_angstrom": 0.061}, "structure_from_the_learned_potential": {"cubic_cell_side_angstrom": 10.209, "positions_angstrom": {"N": [[5.579, 6.07, 7.386], [8.07, 0.322, 2.707], [8.113, 1.399, 8.386], [8.99, 1.168, 5.295], [2.714, 8.314, 5.721], [7.002, 3.668, 6.675], [8.098, 9.075, 0.369], [5.681, 9.771, 1.265], [3.7, 1.799, 1.485], [1.254, 2.788, 5.366], [5.446, 1.751, 8.617], [1.211, 6.178, 2.999], [3.846, 7.043, 3.413], [6.876, 5.399, 4.783]], "O": [[0.333, 6.092, 5.495], [9.967, 3.317, 8.802], [2.13, 3.63, 8.924], [9.032, 2.13, 0.8], [0.525, 5.746, 8.1], [3.942, 9.767, 3.398], [9.03, 3.737, 4.642], [5.481, 3.649, 1.978], [0.181, 10.151, 1.361], [6.856, 2.403, 4.155], [4.708, 4.499, 9.485], [7.046, 9.315, 7.247], [7.39, 3.547, 9.416], [4.648, 9.344, 8.758], [0.027, 1.973, 3.06], [3.227, 9.361, 0.947], [3.822, 2.735, 4.07], [6.701, 7.835, 2.706], [10.121, 7.491, 1.145], [2.979, 5.039, 4.99], [3.113, 4.49, 2.381], [10.161, 8.125, 6.899], [3.385, 2.957, 6.688], [0.934, 0.143, 6.631], [4.723, 0.292, 6.437], [0.596, 8.976, 9.333], [2.533, 7.005, 0.692], [0.688, 5.096, 0.449], [8.308, 6.177, 7.078], [5.156, 8.164, 5.408], [0.482, 8.555, 4.43], [6.686, 10.036, 4.784], [2.907, 1.0, 8.548], [5.476, 6.696, 0.028], [7.484, 5.454, 2.077], [3.389, 6.789, 8.389], [8.831, 7.006, 3.753]], "Sc": [[6.614, 9.924, 9.361], [3.826, 6.615, 6.36], [6.368, 4.735, 0.684], [9.009, 0.004, 6.993], [4.518, 7.747, 1.529], [2.578, 8.56, 9.435], [1.665, 2.12, 7.333], [3.775, 2.712, 9.717]], "Si": [[8.739, 2.528, 9.501], [3.79, 8.458, 4.376], [4.779, 6.025, 8.88], [9.446, 1.07, 1.989], [0.172, 6.96, 4.104], [0.823, 4.537, 9.158], [7.41, 6.388, 3.366], [2.851, 3.337, 5.23], [1.128, 6.443, 1.289], [9.887, 6.485, 6.925], [10.014, 2.409, 4.627], [1.151, 8.9, 5.903], [6.899, 5.456, 6.578], [4.381, 0.567, 8.001], [7.671, 0.965, 4.243], [7.425, 3.712, 4.946], [9.819, 8.918, 0.421], [7.199, 9.26, 1.857], [5.931, 9.46, 6.061], [4.154, 0.2, 1.807], [6.814, 2.599, 8.031], [4.062, 3.117, 2.505], [2.809, 5.704, 3.433]]}}, "structure_relaxed_by_dft": {"cubic_cell_side_angstrom": 10.209, "positions_angstrom": {"N": [[5.592, 6.079, 7.398], [8.06, 0.34, 2.708], [8.138, 1.388, 8.358], [8.953, 1.205, 5.296], [2.707, 8.33, 5.742], [7.022, 3.685, 6.678], [8.11, 9.091, 0.384], [5.669, 9.756, 1.269], [3.704, 1.812, 1.46], [1.246, 2.804, 5.372], [5.482, 1.717, 8.612], [1.22, 6.173, 3.008], [3.836, 7.059, 3.42], [6.873, 5.411, 4.785]], "O": [[0.348, 6.094, 5.499], [9.971, 3.316, 8.8], [2.145, 3.658, 8.896], [9.032, 2.095, 0.783], [0.522, 5.731, 8.095], [3.958, 9.765, 3.387], [9.015, 3.763, 4.632], [5.501, 3.626, 1.977], [0.189, 10.129, 1.4], [6.831, 2.43, 4.154], [4.751, 4.459, 9.465], [7.022, 9.322, 7.235], [7.402, 3.515, 9.41], [4.628, 9.351, 8.755], [0.014, 1.995, 3.061], [3.223, 9.34, 0.962], [3.815, 2.726, 4.062], [6.697, 7.846, 2.724], [10.103, 7.476, 1.173], [2.988, 5.037, 4.989], [3.151, 4.51, 2.375], [10.172, 8.121, 6.911], [3.388, 2.956, 6.678], [0.897, 0.156, 6.61], [4.703, 0.298, 6.421], [0.627, 8.951, 9.385], [2.518, 6.976, 0.689], [0.683, 5.083, 0.451], [8.321, 6.18, 7.073], [5.152, 8.163, 5.407], [0.481, 8.56, 4.434], [6.656, 10.055, 4.778], [2.923, 1.033, 8.517], [5.439, 6.655, 0.054], [7.495, 5.47, 2.083], [3.388, 6.746, 8.382], [8.84, 7.013, 3.764]], "Sc": [[6.597, 9.904, 9.369], [3.84, 6.621, 6.384], [6.39, 4.71, 0.709], [8.98, 0.017, 6.937], [4.535, 7.745, 1.55], [2.578, 8.531, 9.476], [1.673, 2.136, 7.308], [3.784, 2.71, 9.672]], "Si": [[8.75, 2.503, 9.489], [3.776, 8.472, 4.383], [4.783, 5.999, 8.886], [9.449, 1.066, 2.0], [0.181, 6.962, 4.111], [0.824, 4.533, 9.159], [7.412, 6.406, 3.369], [2.843, 3.335, 5.216], [1.11, 6.427, 1.302], [9.896, 6.485, 6.921], [10.003, 2.44, 4.625], [1.135, 8.906, 5.904], [6.91, 5.465, 6.578], [4.386, 0.565, 7.983], [7.633, 0.989, 4.23], [7.416, 3.727, 4.946], [9.826, 8.909, 0.453], [7.2, 9.274, 1.866], [5.909, 9.47, 6.054], [4.141, 0.209, 1.796], [6.834, 2.597, 8.021], [4.067, 3.115, 2.501], [2.821, 5.706, 3.438]]}}, "run_times": ["a learned potential's quench at 7 K/ps in LAMMPS, 4 melts to a run, 4 runs (400 to 402 atoms): 4,187 to 5,586 s each on 4 vCPUs (AMD EPYC).", "a learned potential's quench of 6 small cells in LAMMPS (82 atoms): 287 s on 4 vCPUs (AMD EPYC).", "r²SCAN relaxation, 6 runs (77 to 82 atoms): 43 to 112 s each on 16 vCPUs (Intel Xeon).", "r²SCAN single point, 6 runs (77 to 82 atoms): 7 to 16 s each on 16 vCPUs (Intel Xeon).", "HSE06 single point, 6 runs (77 to 82 atoms): 21 to 35 s each on 16 vCPUs (Intel Xeon)."]}